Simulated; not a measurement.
{"material": "C2/c BiVO₄(010) on I-42m Zr₃GeO₈(001)", "family": "junctions of semiconductors and insulators", "design": {"substrate": "Zr3GeO8", "film": "BiVO4", "fit": 1}, "method": "One abrupt interface between two stoichiometric slabs in vacuum, at 0 K, with the film strained to the substrate. Indices are on the axes of each space group's standard setting. Each crystal was relaxed beforehand in r²SCAN+rVV10 in VASP. The learned potential PET-MAD ranked its faces and endings, and with D3 chose the arrangement, and but for magnetic metals and some other magnets set the film's thinning and inner displacements and each slab's far face, which DFT holds as they are. r²SCAN+rVV10 in our DFT code (PAW, 480 eV, dipole correction) relaxed up to 6 Å on each side of the interface, and the same atoms of each slab alone, for up to three pairs of endings. The values are those of the pair with the highest work of separation less the cost of its two cuts, which is the potential's less what the bare slabs gain in DFT. Band edges are those of the unstrained bulk crystals in HSE06, plus any spin–orbit shift from r²SCAN in VASP, lined up by the atoms' potentials in each slab's middle, and followed to the interface along any field there.", "check_against_measurements": {"summary": "The valence offsets were compared with published measurements on 103 pairs, whatever face was measured, and the conduction offsets on 40, many of them derived from measured gaps. They were 0.91 and 0.93 eV off (root mean square). Half of the valence offsets were within 0.38 eV, but 19 missed by over 1 eV, and the worst by 3.9 eV. Sorted afterwards, those with a face that is said to be made neutral by a partly filled plane, or with a warning of a field, did no better than predicting no change, and those with a gap of over 6 eV were about 1.2 eV off. The work and the dipole are unchecked. About a fifth of the library was added after this comparison: most of its magnets, ordered alloys and semimetals, every crystal of over 24 atoms, and those with Pr, Nd or a noble gas.", "properties": {"valence offset": {"bar": "missed, with a mean error in a change of 0.92 eV, against a bar of 0.35 and 1.76 for predicting no change", "least_change_taken_as_resolved": "0.95 eV"}, "conduction offset": {"bar": "missed, with a mean error in a change of 0.70 eV, against a bar of 0.35 and 1.42 for predicting no change", "least_change_taken_as_resolved": "0.95 eV"}}}, "warnings": ["Nothing tests how far the two crystals would react in time, or whether this interface could be grown. Other faces, endings or oxygen contents can give very different values."], "caution": "Some of these results are doubtful; see the notes after them.", "substrate": {"formula": "Zr3GeO8", "space_group": "I-42m", "lattice_lengths_A": [5.009, 5.009, 10.454], "face": "(001)", "cells_in_the_ending": 1, "outer_planes_before_relaxing": "O₂, ZrGe at 0.9 Å, O₂ at 1.9 Å, O₂ at 2.6 Å", "on_the_relaxed_bare_face": "each element's outermost atom lies at a depth of 0.0 Å for O, 0.7 Å for Ge and 0.9 Å for Zr", "hse06_gap_eV": 5.72, "r2scan_rvv10_gap_without_spin_orbit_coupling_eV": 4.58, "spin_orbit_coupling_included": true, "bare_ionisation_energy_eV": 8.66, "bare_electron_affinity_eV": 2.94}, "film": {"formula": "BiVO4", "space_group": "C2/c", "lattice_lengths_A": [7.231, 11.564, 5.11], "face": "(010)", "cells_in_the_ending": 1, "outer_planes_before_relaxing": "O₂, BiV at 0.9 Å, O₂ at 1.8 Å, O₂ at 2.9 Å", "on_the_relaxed_bare_face": "each element's outermost atom lies at a depth of 0.0 Å for O, 1.0 Å for V and 1.0 Å for Bi", "note": "The lattice lengths are the unstrained crystal's, and the bare levels the strained film's.", "hse06_gap_eV": 3.14, "r2scan_rvv10_gap_without_spin_orbit_coupling_eV": 2.34, "spin_orbit_coupling_included": true, "bare_ionisation_energy_eV": 7.95, "bare_electron_affinity_eV": 4.82}, "fit": "1 cell of BiVO₄(010) on 1 of Zr₃GeO₈(001), with [101] along [100], in 25.1 Å² and 96 atoms; the film is strained by −2.0% and −2.1% in the plane and +2.6% along its normal", "values": {"valence_offset_eV": 0.8, "conduction_offset_eV": -1.77, "work_of_separation_J_per_m2": 2.06, "shortest_distance_across_A": 2.22, "interface_dipole_eV": 0.1, "alignment": "straddling (type I), with the lower conduction edge in BiVO₄ and the higher valence edge in BiVO₄"}, "standard_errors": {"work_of_separation_J_per_m2": 0.03, "valence_offset_eV": 0.03, "conduction_offset_eV": 0.03, "interface_dipole_eV": 0.05, "shortest_distance_across_A": 0.05}, "definitions": {"valence_offset_eV": "The film's valence edge less the substrate's.", "conduction_offset_eV": "The film's conduction edge less the substrate's.", "work_of_separation_J_per_m2": "The energy to part the interface into two relaxed slabs, with the film still strained.", "shortest_distance_across_A": "The shortest distance between an atom of the substrate and one of the film.", "interface_dipole_eV": "How far joining raises the film's levels against the substrate's, from where a common vacuum level puts them.", "standard_errors": "Rough allowances for tied endings, a field in a slab, charge in r²SCAN's bands or a semimetal's gap on the k-mesh. They aren't statistical, and leave out the method's own error."}, "search": ["the learned potential PET-MAD, with D3's dispersion, relaxed 64 placings of 4 pairs of endings, and has a work of separation of 2.00 J/m² for this one", "Zr₃GeO₈ ends, before relaxing and in one cell of its face, in O₂, ZrGe at 0.9 Å, O₂ at 1.9 Å, O₂ at 2.6 Å", "BiVO₄ ends, before relaxing and in one cell of its face, in O₂, BiV at 0.9 Å, O₂ at 1.8 Å, O₂ at 2.9 Å"], "other_endings": ["in the same DFT with BiVO₄ ending in another arrangement of the same planes, which ranks 0.01 J/m² behind: valence offset +0.81 eV, conduction offset −1.77 eV, dipole +0.08 eV and work of separation 2.05 J/m², with a bare ionisation energy of 7.94 eV for BiVO₄ and O–Zr nearest across (its joined cell's furthest atom, of O, moved 0.21 Å)", "in the same DFT with Zr₃GeO₈ ending in O₂, Zr₂ at 1.0 Å, O₂ at 1.9 Å, O₂ at 2.6 Å, which ranks 0.05 J/m² behind: valence offset +0.87 eV, conduction offset −1.70 eV, dipole +0.01 eV and work of separation 2.00 J/m², with a bare ionisation energy of 8.82 eV for Zr₃GeO₈ and O–Zr nearest across (its joined cell's furthest atom, of O, moved 0.27 Å)", "another pair of endings ties with the first, in this ranking or in the potential's alone, so its values could have come first"], "bonding": "shortest distance across 2.22 Å (O–Zr, the film's atom first); contacts within 1.17 times their covalent radii and 0.7 Å of both atoms' shortest: O–Zr 8.0 per nm² at 2.22 Å, Bi–O 8.0 per nm² at 2.42 Å", "structure": {"cell_A": [[5.009, 0.0, 0.0], [0.0, 5.009, 0.0], [0.0, 0.0, 57.6]], "symbols": "O O Zr Zr O O O O Zr Ge O O O O Zr Zr O O O O Zr Ge O O O O Zr Zr O O O O Zr Ge O O O O Zr Zr O O O O Zr Ge O O O O V Bi O O O O Bi V O O O O V Bi O O O O Bi V O O O O V Bi O O O O Bi V O O O O V Bi O O O O Bi V O O", "substrate_atoms": 48, "positions_from_the_learned_potential_A": [[1.16, 1.18, 7.0], [3.84, 3.85, 7.01], [5.0, 2.51, 7.96], [2.5, 0.01, 7.96], [3.5, 1.51, 8.85], [1.5, 3.51, 8.85], [1.07, 1.08, 9.68], [3.94, 3.93, 9.68], [2.5, 2.51, 10.57], [5.01, 0.0, 10.59], [1.08, 3.93, 11.5], [3.93, 1.08, 11.5], [3.49, 3.49, 12.25], [1.52, 1.52, 12.25], [2.5, 0.0, 13.2], [0.0, 2.5, 13.2], [0.99, 4.02, 14.15], [4.02, 0.99, 14.15], [3.57, 3.57, 14.87], [1.44, 1.44, 14.87], [0.0, 0.0, 15.81], [2.5, 2.5, 15.81], [3.57, 1.44, 16.75], [1.44, 3.57, 16.75], [0.99, 0.99, 17.47], [4.02, 4.02, 17.47], [0.0, 2.5, 18.42], [2.5, 0.0, 18.42], [3.49, 1.52, 19.38], [1.52, 3.49, 19.38], [1.07, 1.07, 20.1], [3.94, 3.94, 20.1], [2.5, 2.5, 21.04], [0.0, 0.0, 21.04], [1.07, 3.95, 21.97], [3.94, 1.06, 21.97], [3.49, 3.48, 22.71], [1.52, 1.53, 22.71], [2.5, 5.01, 23.62], [0.0, 2.51, 23.68], [0.99, 4.06, 24.6], [3.99, 0.97, 24.6], [3.64, 3.53, 25.36], [1.34, 1.52, 25.37], [5.0, 0.01, 26.27], [2.49, 2.52, 26.27], [3.41, 1.29, 27.16], [1.58, 3.75, 27.16], [1.72, 3.65, 50.6], [3.21, 1.36, 50.59], [2.48, 2.51, 49.65], [4.99, 0.01, 49.62], [1.2, 1.72, 48.71], [3.79, 3.31, 48.75], [3.78, 0.74, 47.74], [1.21, 4.29, 47.75], [4.99, 2.52, 46.82], [2.48, 0.02, 46.83], [3.14, 3.8, 45.87], [1.81, 1.25, 45.87], [4.32, 1.3, 44.75], [0.64, 3.75, 44.75], [4.99, 0.02, 43.82], [2.48, 2.52, 43.81], [3.72, 4.38, 42.87], [1.25, 0.67, 42.88], [1.25, 3.17, 41.78], [3.72, 1.87, 41.78], [2.48, 0.02, 40.84], [4.99, 2.52, 40.83], [0.64, 1.24, 39.9], [4.33, 3.8, 39.89], [1.82, 3.8, 38.82], [3.14, 1.24, 38.82], [2.48, 2.52, 37.89], [4.99, 0.02, 37.88], [1.21, 1.87, 36.94], [3.76, 3.17, 36.95], [3.76, 0.67, 35.85], [1.21, 4.37, 35.85], [4.99, 2.52, 34.91], [2.48, 0.02, 34.9], [3.14, 3.75, 33.97], [1.82, 1.3, 33.96], [4.29, 1.3, 32.92], [0.68, 3.75, 32.93], [4.99, 0.02, 32.0], [2.48, 2.52, 31.98], [3.73, 4.35, 31.08], [1.24, 0.68, 31.08], [1.17, 3.16, 29.87], [3.8, 1.88, 29.87], [2.49, 0.01, 28.96], [4.99, 2.52, 28.86], [0.76, 1.17, 28.01], [4.22, 3.87, 28.01]], "relaxed_positions_A": [[1.16, 1.18, 7.0], [3.84, 3.85, 7.01], [5.0, 2.51, 7.96], [2.5, 0.01, 7.96], [3.5, 1.51, 8.85], [1.5, 3.51, 8.85], [1.07, 1.08, 9.68], [3.94, 3.93, 9.68], [2.5, 2.51, 10.57], [5.01, 0.0, 10.59], [1.08, 3.93, 11.5], [3.93, 1.08, 11.5], [3.49, 3.49, 12.25], [1.52, 1.52, 12.25], [2.5, 0.0, 13.2], [0.0, 2.5, 13.2], [0.99, 4.02, 14.15], [4.02, 0.99, 14.15], [3.57, 3.57, 14.87], [1.44, 1.44, 14.87], [0.0, 0.0, 15.81], [2.5, 2.5, 15.81], [3.57, 1.44, 16.75], [1.44, 3.57, 16.75], [0.99, 0.99, 17.47], [4.02, 4.02, 17.47], [0.0, 2.5, 18.42], [2.5, 0.0, 18.42], [3.49, 1.52, 19.38], [1.52, 3.49, 19.38], [1.07, 1.07, 20.1], [3.94, 3.94, 20.1], [2.5, 2.5, 21.04], [0.0, 0.0, 21.04], [1.07, 3.94, 21.97], [3.94, 1.06, 21.97], [3.49, 3.48, 22.71], [1.52, 1.53, 22.71], [2.5, 5.01, 23.63], [-0.0, 2.51, 23.68], [0.99, 4.06, 24.59], [4.0, 0.97, 24.6], [3.63, 3.53, 25.36], [1.35, 1.51, 25.36], [5.0, 0.01, 26.27], [2.49, 2.52, 26.27], [3.42, 1.3, 27.16], [1.56, 3.73, 27.16], [1.73, 3.65, 50.61], [3.21, 1.35, 50.61], [2.49, 2.51, 49.66], [5.0, 0.01, 49.64], [1.21, 1.72, 48.73], [3.79, 3.31, 48.76], [3.78, 0.74, 47.75], [1.21, 4.29, 47.76], [5.0, 2.52, 46.83], [2.49, 0.02, 46.85], [3.15, 3.79, 45.89], [1.82, 1.25, 45.88], [4.33, 1.29, 44.77], [0.64, 3.74, 44.77], [4.99, 0.01, 43.84], [2.49, 2.52, 43.83], [3.72, 4.37, 42.89], [1.26, 0.66, 42.89], [1.26, 3.17, 41.79], [3.72, 1.87, 41.79], [2.49, 0.02, 40.86], [4.99, 2.52, 40.85], [0.64, 1.24, 39.91], [4.33, 3.8, 39.91], [1.83, 3.8, 38.84], [3.15, 1.24, 38.84], [2.49, 2.52, 37.91], [4.99, 0.01, 37.9], [1.22, 1.87, 36.96], [3.76, 3.17, 36.96], [3.76, 0.67, 35.86], [1.22, 4.37, 35.86], [4.99, 2.52, 34.93], [2.49, 0.01, 34.92], [3.15, 3.74, 33.98], [1.83, 1.29, 33.98], [4.29, 1.3, 32.93], [0.69, 3.74, 32.93], [4.99, 0.01, 32.02], [2.49, 2.52, 32.0], [3.74, 4.35, 31.09], [1.24, 0.68, 31.09], [1.17, 3.16, 29.86], [3.81, 1.88, 29.86], [2.49, 0.01, 28.99], [4.99, 2.52, 28.84], [0.77, 1.16, 28.01], [4.21, 3.87, 28.01]], "largest_force_eV_per_A": 0.051}, "notes_on_the_results": {"known_limit": "Our DFT code often warns that a k-mesh, which is shifted off Γ, lacks the crystal's symmetry. For 107 bulk crystals with that warning, the HSE06 gaps were within 0.1 eV of VASP's. Its effect on the slabs is untested. C2/c BiVO₄'s gap here, which adds spin–orbit shifts from r²SCAN in VASP to HSE06's edges at a set of k-points, is probably wider than HSE06's own. "}, "run_times": ["structure search with the learned potential PET-MAD and D3 (96 atoms): 343 s on 16 vCPUs (AMD EPYC).", "r²SCAN+rVV10 potentials and edges of a bulk crystal in our DFT code, 2 runs (12 atoms): 7 to 9 s each on 16 vCPUs (AMD EPYC, Intel Xeon).", "HSE06 band edges of a bulk crystal in our DFT code, 2 runs (12 atoms): 13 to 14 s each on 16 vCPUs (AMD EPYC).", "r²SCAN+rVV10 relaxation of a slab in our DFT code, 7 runs (48 to 96 atoms): 45 to 477 s each on 16 vCPUs (AMD EPYC).", "r²SCAN+rVV10 single point of a slab in our DFT code, 7 runs (48 to 96 atoms): 15 to 116 s each on 16 vCPUs (AMD EPYC, Intel Xeon)."]}